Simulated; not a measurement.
{"formula": "K6InSb3", "space_group": "P1", "property": "Bader charges", "method": {"name": "r²SCAN+rVV10, with Bader's analysis of the density", "program": "our DFT code", "known_error": "In our tests on over 100 crystals, our DFT code's and VASP's mean charges of an element differed by 0.01 e in the median, and by about 0.3 e at most, in perchlorates, where our DFT code's match a calculation with all the electrons."}, "notes": ["Sites are numbered by element in the order of the structure's list, and are given only where an element's atoms differ by 0.05 e or more.", "A Bader charge is not an oxidation state: in a salt it's usually smaller, and in an alloy it also counts how the atoms share the space.", "Our own script averages the atoms' charges, and gives any maximum of the density on a bond between two like atoms of a non-metal or metalloid to those atoms.", "The values leave out spin–orbit coupling.", "The remaining notes are on the crystal's structure and ground state.", "Without spin–orbit coupling, a narrow gap in r²SCAN+rVV10 of a compound of Sb, Te, Hg or Tl can be too wide as well as too narrow.", "With spin–orbit coupling a gap in r²SCAN+rVV10 is usually too narrow, so it needn't be nearer the real one than the gap without."], "structure": {"cell": {"a": 9.584, "b": 9.617, "c": 10.494, "alpha": 72.46, "beta": 81.04, "gamma": 60.39}, "sites": [["K", "1a", 0, 0, 0], ["K", "1a", 0.0103, 0.7555, 0.7277], ["K", "1a", 0.0662, 0.4661, 0.4691], ["K", "1a", 0.1087, 0.3223, 0.8292], ["K", "1a", 0.3263, 0.8979, 0.4914], ["K", "1a", 0.3546, 0.6096, 0.2628], ["K", "1a", 0.3851, 0.6361, 0.8721], ["K", "1a", 0.5993, 0.1182, 0.8556], ["K", "1a", 0.6372, 0.1412, 0.4875], ["K", "1a", 0.6938, 0.6439, 0.9942], ["K", "1a", 0.7098, 0.8524, 0.2683], ["K", "1a", 0.9649, 0.2447, 0.2677], ["In", "1a", 0.342, 0.2819, 0.1253], ["In", "1a", 0.6785, 0.4523, 0.6229], ["Sb", "1a", 0.0564, 0.5847, 0.0993], ["Sb", "1a", 0.3399, 0.9944, 0.114], ["Sb", "1a", 0.3713, 0.4832, 0.6119], ["Sb", "1a", 0.6369, 0.2754, 0.1265], ["Sb", "1a", 0.7036, 0.7242, 0.6373], ["Sb", "1a", 0.9566, 0.15, 0.6356]], "relaxed_in": "r²SCAN+rVV10", "starting_structure": "a guess, made by putting other elements into another crystal's structure, and relaxing or resizing it with learned potentials"}, "values": {"mean_charges_e": {"K": 0.74, "In": 0.22, "Sb": -1.55}, "charges_of_unlike_sites_e": {"K1": 0.73, "K2": 0.71, "K3": 0.74, "K4": 0.76, "K5": 0.74, "K6": 0.73, "K7": 0.75, "K8": 0.75, "K9": 0.74, "K10": 0.73, "K11": 0.74, "K12": 0.74}, "mean_basin_volumes_Å3": {"K": 26.0, "In": 35.0, "Sb": 67.9}}, "ground_state": {"method": "r²SCAN+rVV10", "program": "our DFT code", "energy_above_hull_meV_per_atom": 0, "magnetic_order": "none"}, "run_times": {"this_property": ["Our DFT code, r²SCAN+rVV10 single point with Bader charges (20 atoms, 60 k-points): 57 s on 16 vCPUs (Intel Xeon)."]}}